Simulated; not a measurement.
{"material": "R-3 TiNb₃O₆(10-11) on Pm-3m LaAlO₃(110)", "family": "junctions of semiconductors and insulators", "design": {"substrate": "LaAlO3 Pm-3m", "film": "TiNb3O6", "fit": 1}, "method": "One abrupt interface between two stoichiometric slabs in vacuum, at 0 K, with the film strained to the substrate. Indices are on the axes of each space group's standard setting. Each crystal was relaxed beforehand in r²SCAN+rVV10 in VASP. The learned potential PET-MAD ranked its faces and endings, and with D3 chose the arrangement, and but for magnetic metals and some other magnets set the film's thinning and inner displacements and each slab's far face, which DFT holds as they are. r²SCAN+rVV10 in our DFT code (PAW, 480 eV, dipole correction) relaxed up to 6 Å on each side of the interface, and the same atoms of each slab alone, for up to three pairs of endings. The values are those of the pair with the highest work of separation less the cost of its two cuts, which is the potential's less what the bare slabs gain in DFT. Band edges are those of the unstrained bulk crystals in HSE06, plus any spin–orbit shift from r²SCAN in VASP, lined up by the atoms' potentials in each slab's middle, and followed to the interface along any field there.", "check_against_measurements": {"summary": "The valence offsets were compared with published measurements on 103 pairs, whatever face was measured, and the conduction offsets on 40, many of them derived from measured gaps. They were 0.91 and 0.93 eV off (root mean square). Half of the valence offsets were within 0.38 eV, but 19 missed by over 1 eV, and the worst by 3.9 eV. Sorted afterwards, those with a face that is said to be made neutral by a partly filled plane, or with a warning of a field, did no better than predicting no change, and those with a gap of over 6 eV were about 1.2 eV off. The work and the dipole are unchecked. About a fifth of the library was added after this comparison: most of its magnets, ordered alloys and semimetals, every crystal of over 24 atoms, and those with Pr, Nd or a noble gas.", "properties": {"valence offset": {"bar": "missed, with a mean error in a change of 0.92 eV, against a bar of 0.35 and 1.76 for predicting no change", "least_change_taken_as_resolved": "0.95 eV"}, "conduction offset": {"bar": "missed, with a mean error in a change of 0.70 eV, against a bar of 0.35 and 1.42 for predicting no change", "least_change_taken_as_resolved": "0.95 eV"}}}, "warnings": ["Nothing tests how far the two crystals would react in time, or whether this interface could be grown. Other faces, endings or oxygen contents can give very different values."], "caution": "Some of these results are doubtful; see the notes after them.", "substrate": {"formula": "LaAlO3", "space_group": "Pm-3m", "lattice_lengths_A": [3.775, 3.775, 3.775], "face": "(110)", "cells_in_the_ending": 1, "outer_planes_before_relaxing": "O, LaAlO at 1.3 Å, O₂ at 2.7 Å (the cut goes through a plane of O₂, and leaves it partly filled, with O)", "on_the_relaxed_bare_face": "each element's outermost atom lies at a depth of 0.0 Å for O, 0.9 Å for La and 1.1 Å for Al", "hse06_gap_eV": 4.87, "r2scan_rvv10_gap_without_spin_orbit_coupling_eV": 4.0, "spin_orbit_coupling_included": true, "bare_ionisation_energy_eV": 7.39, "bare_electron_affinity_eV": 2.52}, "film": {"formula": "TiNb3O6", "space_group": "R-3", "lattice_lengths_A": [7.904, 7.904, 14.392], "face": "(10-11)", "cells_in_the_ending": 1, "outer_planes_before_relaxing": "O, O at 0.5 Å, TiNbO at 0.9 Å, O₂ at 1.5 Å", "on_the_relaxed_bare_face": "each element's outermost atom lies at a depth of 0.0 Å for O, 0.7 Å for Nb and 1.1 Å for Ti", "note": "The lattice lengths are the unstrained crystal's, and the bare levels the strained film's.", "hse06_gap_eV": 1.35, "r2scan_rvv10_gap_without_spin_orbit_coupling_eV": 0.72, "spin_orbit_coupling_included": true, "bare_ionisation_energy_eV": 4.82, "bare_electron_affinity_eV": 3.48}, "fit": "1 cell of TiNb₃O₆(10-11) on 2 of LaAlO₃(110), with [1-10-1] along [1-11], in 40.3 Å² and 150 atoms; the film is strained by +0.5% and −4.5% in the plane and +1.5% along its normal", "values": {"valence_offset_eV": 2.65, "conduction_offset_eV": -0.87, "work_of_separation_J_per_m2": 1.99, "shortest_distance_across_A": 1.81, "interface_dipole_eV": 0.08, "alignment": "straddling (type I), with the lower conduction edge in TiNb₃O₆ and the higher valence edge in TiNb₃O₆"}, "standard_errors": {}, "definitions": {"valence_offset_eV": "The film's valence edge less the substrate's.", "conduction_offset_eV": "The film's conduction edge less the substrate's.", "work_of_separation_J_per_m2": "The energy to part the interface into two relaxed slabs, with the film still strained.", "shortest_distance_across_A": "The shortest distance between an atom of the substrate and one of the film.", "interface_dipole_eV": "How far joining raises the film's levels against the substrate's, from where a common vacuum level puts them."}, "search": ["the learned potential PET-MAD, with D3's dispersion, relaxed 32 placings, and has a work of separation of 2.25 J/m² for this one", "LaAlO₃ ends, before relaxing and in one cell of its face, in O, LaAlO at 1.3 Å, O₂ at 2.7 Å (the cut goes through a plane of O₂, and leaves it partly filled, with O)", "TiNb₃O₆ ends, before relaxing and in one cell of its face, in O, O at 0.5 Å, TiNbO at 0.9 Å, O₂ at 1.5 Å"], "other_endings": [], "bonding": "shortest distance across 1.81 Å (Ti–O, the film's atom first); contacts within 1.17 times their covalent radii and 0.7 Å of both atoms' shortest: Ti–O 2.5 per nm² at 1.81 Å, O–Al 2.5 per nm² at 2.04 Å, Nb–O 2.5 per nm² at 2.33 Å, O–La 5.0 per nm² at 2.52–3.16 Å", "structure": {"cell_A": [[3.775, 5.338, 0.0], [-3.775, 5.338, 0.0], [0.0, 0.0, 56.0]], "symbols": "O La Al O O O La Al O O O La Al O O O La Al O O O La Al O O O La Al O O O La Al O O O La Al O O O La Al O O O La Al O O O La Al O O O La Al O O O La Al O O O La Al O O O O Nb Ti O O O Nb Nb O O Nb Nb O O O Ti Nb O O O O Nb Ti O O O Nb Nb O O Nb Nb O O O Ti Nb O O O O Nb Ti O O O Nb Nb O O Nb Nb O O O Ti Nb O O O O Nb Ti O O O Nb Nb O O Nb Nb O O O Ti Nb O O", "substrate_atoms": 70, "positions_from_the_learned_potential_A": [[1.89, 4.32, 6.53], [0.0, 5.28, 7.49], [1.89, 2.82, 7.6], [0.0, 2.53, 7.43], [-1.89, 6.62, 8.74], [1.89, 3.9, 9.06], [-0.0, 2.65, 10.24], [1.89, 5.34, 10.21], [0.0, 5.36, 10.21], [1.89, 4.06, 11.62], [-1.89, 6.72, 11.51], [0.0, 0.0, 12.89], [1.89, 2.67, 12.89], [0.0, 2.67, 12.89], [-1.89, 6.67, 14.22], [1.89, 4.0, 14.22], [-0.0, 2.67, 15.56], [-1.89, 5.34, 15.56], [0.0, 0.0, 15.56], [1.89, 4.0, 16.89], [-1.89, 6.67, 16.89], [0.0, 0.0, 18.23], [-1.89, 8.01, 18.23], [-0.0, 2.67, 18.23], [-1.88, 6.68, 19.56], [1.92, 4.02, 19.52], [0.05, 2.68, 20.84], [-1.88, 5.35, 20.95], [0.0, 0.09, 20.95], [1.99, 3.91, 22.11], [-1.69, 6.75, 22.2], [3.56, 5.24, 23.6], [1.75, 2.68, 23.57], [-0.07, 2.68, 23.33], [1.76, 4.16, 24.62], [-1.89, 4.32, 6.53], [0.0, 10.61, 7.49], [-1.89, 2.82, 7.6], [0.0, 7.87, 7.43], [1.89, 6.62, 8.74], [-1.89, 3.9, 9.06], [-0.0, 7.99, 10.24], [-1.89, 5.34, 10.21], [0.0, 0.02, 10.21], [-1.89, 4.06, 11.62], [1.89, 6.72, 11.51], [0.0, 5.34, 12.89], [1.89, 8.01, 12.89], [-0.0, 8.01, 12.89], [1.89, 6.67, 14.22], [-1.89, 4.0, 14.22], [0.0, 8.01, 15.56], [1.89, 5.34, 15.56], [0.0, 5.34, 15.56], [-1.89, 4.0, 16.89], [1.89, 6.67, 16.89], [0.0, 5.34, 18.23], [1.89, 8.01, 18.23], [0.0, 8.01, 18.23], [1.88, 6.68, 19.59], [-1.92, 4.0, 19.6], [-0.04, 8.0, 20.84], [1.88, 5.32, 20.89], [0.0, 5.24, 20.86], [-1.98, 4.05, 22.35], [1.72, 6.56, 22.34], [-0.02, 5.29, 23.72], [1.93, 7.93, 23.45], [0.23, 8.15, 24.01], [-2.12, 6.49, 24.64], [1.44, 2.07, 49.47], [-2.92, 4.42, 49.05], [-1.43, 5.87, 48.73], [1.62, 8.18, 48.32], [0.27, 6.95, 48.5], [-0.51, 4.06, 48.14], [-0.92, 1.43, 47.93], [0.85, 2.48, 47.67], [-3.65, 5.2, 47.2], [2.31, 3.74, 47.06], [1.15, 8.71, 46.57], [-0.47, 7.27, 46.5], [-1.1, 4.69, 46.12], [0.64, 5.74, 45.8], [0.22, 3.06, 45.58], [3.23, 5.43, 45.23], [1.71, 4.38, 45.08], [-2.72, 6.61, 45.01], [-1.1, 7.93, 44.63], [-1.67, 4.96, 44.19], [1.36, 4.51, 43.26], [0.79, 1.54, 42.81], [-1.37, 8.21, 42.45], [-2.02, 5.09, 42.36], [0.24, 9.38, 42.21], [-0.54, 6.44, 41.85], [-0.92, 3.75, 41.65], [0.82, 4.83, 41.31], [0.13, 2.19, 40.93], [2.31, 6.11, 40.78], [-2.61, 5.74, 40.39], [-0.44, 9.66, 40.24], [-1.14, 7.02, 39.86], [0.6, 8.1, 39.52], [0.23, 5.42, 39.31], [-0.56, 2.48, 38.95], [1.71, 6.76, 38.81], [1.06, 3.64, 38.72], [2.68, 4.98, 38.37], [-1.67, 7.34, 37.91], [1.36, 6.9, 36.98], [0.79, 3.92, 36.53], [2.4, 5.26, 36.17], [-2.02, 7.47, 36.08], [0.24, 1.08, 35.94], [-0.54, 8.82, 35.58], [-0.92, 6.14, 35.37], [0.82, 7.22, 35.03], [0.13, 4.58, 34.65], [-1.47, 3.16, 34.5], [1.17, 2.78, 34.11], [-0.44, 1.37, 33.96], [2.64, 4.07, 33.58], [-3.17, 5.15, 33.25], [0.23, 7.8, 33.04], [-0.56, 4.87, 32.68], [-2.06, 3.81, 32.53], [1.06, 6.02, 32.45], [-1.1, 2.03, 32.09], [2.11, 4.39, 31.63], [-2.42, 3.94, 30.71], [0.79, 6.29, 30.29], [-1.35, 2.29, 29.88], [1.75, 4.52, 29.81], [0.22, 3.49, 29.65], [3.23, 5.85, 29.27], [-0.95, 8.5, 29.11], [-2.97, 4.22, 28.77], [0.14, 6.94, 28.45], [-1.47, 5.49, 28.29], [1.15, 5.17, 27.85], [-0.47, 3.72, 27.66], [2.6, 6.44, 27.25], [0.61, 2.14, 27.08], [0.2, 10.16, 26.7], [-0.51, 7.11, 26.53], [-2.07, 6.12, 26.4], [1.0, 8.33, 26.17], [-1.15, 4.35, 25.8], [2.12, 6.9, 25.23]], "relaxed_positions_A": [[1.89, 4.32, 6.53], [0.0, 5.28, 7.49], [1.89, 2.82, 7.6], [0.0, 2.53, 7.43], [-1.89, 6.62, 8.74], [1.89, 3.9, 9.06], [-0.0, 2.65, 10.24], [1.89, 5.34, 10.21], [0.0, 5.36, 10.21], [1.89, 4.06, 11.62], [-1.89, 6.72, 11.51], [0.0, 0.0, 12.89], [1.89, 2.67, 12.89], [0.0, 2.67, 12.89], [-1.89, 6.67, 14.22], [1.89, 4.0, 14.22], [0.0, 2.67, 15.56], [-1.89, 5.34, 15.56], [0.0, 0.0, 15.56], [1.89, 4.0, 16.89], [-1.89, 6.67, 16.89], [0.0, 0.0, 18.23], [-1.89, 8.01, 18.23], [0.0, 2.67, 18.23], [-1.88, 6.68, 19.56], [1.93, 4.03, 19.52], [0.05, 2.68, 20.86], [-1.88, 5.35, 20.96], [0.0, 0.1, 20.95], [2.0, 3.91, 22.11], [-1.69, 6.75, 22.21], [3.57, 5.25, 23.61], [1.77, 2.69, 23.58], [-0.07, 2.69, 23.34], [1.77, 4.17, 24.62], [-1.89, 4.32, 6.53], [0.0, 10.61, 7.49], [-1.89, 2.82, 7.6], [0.0, 7.87, 7.43], [1.89, 6.62, 8.74], [-1.89, 3.9, 9.06], [-0.0, 7.99, 10.24], [-1.89, 5.34, 10.21], [0.0, 0.02, 10.21], [-1.89, 4.06, 11.62], [1.89, 6.72, 11.51], [0.0, 5.34, 12.89], [1.89, 8.01, 12.89], [0.0, 8.01, 12.89], [1.89, 6.67, 14.22], [-1.89, 4.0, 14.22], [0.0, 8.01, 15.56], [1.89, 5.34, 15.56], [0.0, 5.34, 15.56], [-1.89, 4.0, 16.89], [1.89, 6.67, 16.89], [0.0, 5.34, 18.23], [1.89, 8.01, 18.23], [0.0, 8.01, 18.23], [1.88, 6.68, 19.59], [-1.93, 4.0, 19.6], [-0.03, 7.99, 20.86], [1.87, 5.32, 20.9], [-0.0, 5.24, 20.86], [-1.99, 4.05, 22.37], [1.72, 6.57, 22.34], [-0.03, 5.3, 23.78], [1.93, 7.92, 23.47], [0.2, 8.13, 24.0], [-2.15, 6.49, 24.65], [1.41, 2.07, 49.47], [-2.96, 4.43, 49.05], [-1.46, 5.87, 48.74], [1.59, 8.18, 48.32], [0.24, 6.95, 48.5], [-0.54, 4.06, 48.14], [-0.95, 1.44, 47.93], [0.82, 2.49, 47.67], [-3.68, 5.2, 47.21], [2.28, 3.74, 47.06], [1.12, 8.71, 46.57], [-0.5, 7.28, 46.5], [-1.13, 4.69, 46.12], [0.61, 5.74, 45.8], [0.19, 3.06, 45.58], [3.2, 5.43, 45.23], [1.67, 4.38, 45.08], [-2.76, 6.62, 45.01], [-1.13, 7.94, 44.64], [-1.7, 4.96, 44.19], [1.32, 4.52, 43.26], [0.76, 1.54, 42.81], [-1.41, 8.22, 42.45], [-2.05, 5.09, 42.36], [0.21, 9.38, 42.21], [-0.57, 6.44, 41.85], [-0.95, 3.76, 41.65], [0.79, 4.84, 41.31], [0.1, 2.19, 40.93], [2.27, 6.12, 40.78], [-2.64, 5.74, 40.39], [-0.47, 9.67, 40.24], [-1.17, 7.03, 39.86], [0.57, 8.11, 39.52], [0.2, 5.42, 39.31], [-0.59, 2.49, 38.96], [1.68, 6.77, 38.81], [1.03, 3.64, 38.72], [2.65, 4.99, 38.37], [-1.7, 7.35, 37.91], [1.32, 6.9, 36.98], [0.76, 3.92, 36.53], [2.37, 5.26, 36.17], [-2.05, 7.48, 36.08], [0.21, 1.09, 35.94], [-0.57, 8.82, 35.58], [-0.95, 6.14, 35.37], [0.79, 7.22, 35.04], [0.1, 4.58, 34.65], [-1.5, 3.16, 34.51], [1.13, 2.79, 34.12], [-0.47, 1.37, 33.96], [2.61, 4.07, 33.59], [-3.2, 5.15, 33.25], [0.2, 7.81, 33.04], [-0.59, 4.87, 32.68], [-2.1, 3.81, 32.53], [1.03, 6.03, 32.45], [-1.13, 2.03, 32.09], [2.08, 4.39, 31.64], [-2.45, 3.95, 30.71], [0.76, 6.29, 30.28], [-1.39, 2.29, 29.9], [1.72, 4.5, 29.81], [0.2, 3.47, 29.69], [3.22, 5.87, 29.29], [-0.97, 8.49, 29.12], [-3.01, 4.24, 28.78], [0.12, 6.93, 28.43], [-1.51, 5.51, 28.3], [1.14, 5.16, 27.86], [-0.49, 3.74, 27.7], [2.59, 6.44, 27.27], [0.59, 2.19, 27.06], [0.18, 10.17, 26.72], [-0.54, 7.15, 26.52], [-2.1, 6.17, 26.43], [1.0, 8.34, 26.18], [-1.15, 4.38, 25.84], [2.11, 6.9, 25.23]], "largest_force_eV_per_A": 0.058}, "notes_on_the_results": {"warnings": ["LaAlO₃'s bare levels, and so the dipole, are those of its partly filled plane, and may be far from a real surface's. So may the line-up, where the crystals hardly bond.", "The joined cell has rearranged, moving an atom of O in LaAlO₃ by 2.5 Å, and another search could end elsewhere."]}, "run_times": ["structure search with the learned potential PET-MAD and D3 (150 atoms): 317 s on 16 vCPUs (Intel Xeon).", "r²SCAN+rVV10 potentials and edges of a bulk crystal in our DFT code, 2 runs (5 to 20 atoms): 4 to 7 s each on 16 vCPUs (AMD EPYC).", "HSE06 band edges of a bulk crystal in our DFT code (5 atoms): 5 s on 16 vCPUs (AMD EPYC).", "HSE06 band edges of a bulk crystal in our DFT code (20 atoms): 40 s on 60 vCPUs (AMD EPYC).", "r²SCAN+rVV10 relaxation of a slab in our DFT code, 3 runs (70 to 150 atoms): 145 to 1,038 s each on 16 vCPUs (Intel Xeon).", "r²SCAN+rVV10 single point of a slab in our DFT code, 3 runs (70 to 150 atoms): 43 to 431 s each on 16 vCPUs (Intel Xeon)."]}